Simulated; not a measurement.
{"series": "Paramagnetic pairs with an interstitial O in silicon, at the charge +1", "what_changes": "its partner (a small v is a vacancy)", "about": "These values are gathered from the members' own records, and the series may have further members that aren't given here. A pair of members is compared in the methods that have both. The methods disagree on it if two put it in opposite orders, each by more than any stated margin, and it's otherwise too close to tell if one is within that margin. Signs are counted likewise. A percentage is null where the mean size is within the margin. Agreement between methods doesn't show that they're right.", "quantities": [{"quantity": "the principal hyperfine coupling of ²⁹Si, for the shell and along the axis where it's largest in HSE06, in MHz", "methods_and_checks": ["These are calculated by DFT in VASP, in HSE06, a dielectric-dependent PBE0, r²SCAN and PBEsol, all at HSE06's static structure, with no spin–orbit coupling. Even in the hybrids, a small isotropic part can be off by tens of per cent or more for that reason, as each record's tests on radicals show. Each cell has one k-point. For the same spin density a coupling goes as 1/S. Against measured couplings, HSE06's median error in size was 7% for nuclei other than transition-metal guests' own, which passed our check, and 39% for those, which missed it: d³ and d⁵ ions were too small, and the d⁷ and d⁸ ions of Co, Ni and Cu too large."], "members": [{"member": "C_i, S = 1/2", "note": "its one k-point may be rough. In PBEsol this coupling differs between the one k-point and a mesh by 35% of the larger.", "HSE06": -53.8, "DD-PBE0": -51.9, "r²SCAN": -57.0, "PBEsol": -32.9}, {"member": "Pt_Si, S = 1/2", "note": "the PAW file's error in its metal's a is large; its spin is spread widely", "HSE06": -53.2, "DD-PBE0": -42.5, "r²SCAN": -52.1, "PBEsol": -35.3}, {"member": "S_Si, S = 1/2", "note": "In PBEsol this coupling differs between the one k-point and a mesh by 13% of the larger.", "HSE06": -291.0, "DD-PBE0": -235.0, "r²SCAN": -310.0, "PBEsol": -175.0}, {"member": "Se_Si, S = 1/2", "note": "its spin is spread widely. In PBEsol this coupling differs between the one k-point and a mesh by 11% of the larger.", "HSE06": -88.3, "DD-PBE0": -77.1, "r²SCAN": -103.0, "PBEsol": -62.7}, {"member": "Te_Si, S = 1/2", "note": "its spin is spread widely. In PBEsol this coupling differs between the one k-point and a mesh by 11% of the larger.", "HSE06": -54.8, "DD-PBE0": -47.6, "r²SCAN": -65.1, "PBEsol": -38.5}, {"member": "v_Si, S = 1/2", "note": "no value for PBEsol, whose state differs from HSE06's; its own record has a further note. The energy changes little in HSE06 as the spin is shared otherwise among its atoms, so a real centre may share it otherwise, or show an average."}]}]}